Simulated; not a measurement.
{"property": "nucleation of a metal on a surface: a small cluster, flat against heaped", "metal": "Pt", "atoms": 4, "substrate": "Ru(0001)", "series": ["Pt clusters on Ru(0001), by the number of atoms", "Clusters of 4 atoms on Ru(0001), by the metal", "Clusters of 4 Pt atoms, by the substrate"], "slab": "The slab was cut from the bulk crystal, and its lowest 32 atoms are held. Its cell has 64 atoms.", "method": "Plane-wave PAW DFT, with a dipole correction, a 3×3 k-mesh and 0.15 eV of Gaussian smearing, from which the energies are extrapolated to none. r²SCAN+rVV10 (cutoff 570 eV) chose the structures. RPBE (420 eV) and PBEsol (420 eV) relaxed those again wherever they give a value, with no wider search. Each of these has its own lattice constant, with r²SCAN+rVV10's c/a. In the DFT code each final energy had a search for lower electronic states with collinear spins, which doesn't try every magnetic order. There is no spin–orbit, zero-point or thermal term, and no vibrations were calculated. The free atom is in each method's lowest state, which needn't be the real atom's.", "search": "The learned potentials PET-MAD-S v1.6.0 and PET-OMat-S v1.0.0 (with D3) relaxed 200 random, grown and altered starts, and any that split or came within 4.3 Å of its periodic image was dropped. r²SCAN+rVV10 at 450 eV on a 2×2 k-mesh shifted off Γ began to relax 15 of their low structures, and went on with 4, of which 3 had the full settings. A potential also chose some of the relaxations' steps, but every structure here ends on DFT's own forces (at most 0.06 eV/Å, or 0.08 in the other relaxed methods).", "definitions": "A cluster is heaped if an atom sits on top of others, or stands over 1.2 Å above one and clearly further from the slab, so an upright one counts. Any other is called flat, and can be tilted, puckered or even three-dimensional. Either may be a saddle. One under which a bond of the slab has parted counts apart, as reacted. Reactions, alloying and defects weren't searched for. But for their difference, the energies are of the lower of flat and heaped, and a positive binding is a gain.", "known_errors": "This method missed our own marks against measurements. In r²SCAN+rVV10, dimers' binding on metals had a median error of 47% (0.09 eV; always guessing the measured median gives 34%), too strong in 6 of 14, with the right sign in 10 of 11 changes over 0.1 eV. Lone atoms' binding, nearly all on metals, had a median error of 26% (0.53 eV; always guessing the measured median gives 15%), too strong in 21 of 26, with the right sign in 48 of 62 changes over 0.1 eV. Whether the flat cluster of six is the lower gave the observed wetting in 50 of 59 pairs, and wrongly said 'wets' in 9 and 'does not wet' in 0, while guessing that metals alone are wetted gets 50. No nitride, silica or passivated face was among these. A search of twice the effort from another seed, on 25 random pairs of this sort, ended over 0.1 eV lower for 8 of 129 structures and as much higher for 1 (by at most 1.2 eV, or 11% of that one's binding against free atoms). It found 6 forms that the first hadn't, and missed 3. With a denser mesh (and a metal one layer thicker) or a wider sheet, the binding per atom of 12 clusters of four against free atoms moved by at most 0.09 eV (2%). Heaped less flat moved by at most 0.11 eV (10% of its mean size), but for one case whose new search missed the lowest heap, by 2.0 eV.", "doubts": ["Some of these results are doubtful; see the notes after them."], "energies_eV": {"heaped less flat, for the whole cluster (positive if flat is lower)": {"r²SCAN+rVV10": 1.21, "RPBE": 0.92, "PBEsol": 1.14}, "binding per atom, against lone adatoms": {"r²SCAN+rVV10": 0.28, "RPBE": 0.17, "PBEsol": 0.32}, "binding of the last atom, against a lone adatom": {"r²SCAN+rVV10": 0.26, "RPBE": 0.08, "PBEsol": 0.34}, "energy per atom over the bulk metal": {"r²SCAN+rVV10": 0.25, "RPBE": 0.02, "PBEsol": 0.26}, "binding per atom, against free atoms": {"r²SCAN+rVV10": 5.86, "RPBE": 4.81, "PBEsol": 6.15}, "binding against two clusters, of 2 and 2 atoms": {"r²SCAN+rVV10": 0.62, "RPBE": 0.39, "PBEsol": 0.67}}, "agreement_on_the_sign": {"heaped less flat, for the whole cluster (positive if flat is lower)": "all 3 methods agree", "binding per atom, against lone adatoms": "all 3 methods agree"}, "structures_in_r²SCAN+rVV10": {"surface_cell_ang": [[10.79, 0.0], [5.39, 9.34]], "flat": {"shape": "planar", "raised_atoms": 0, "distances_between_neighbours_ang": [2.58, 2.66, 2.75, 2.77], "each_atom's_nearest_in_the_slab_ang": ["Ru 2.55, Ru 2.56, Ru 2.58", "Ru 2.55, Ru 2.59, Ru 2.67", "Ru 2.62, Ru 2.65, Ru 2.66", "Ru 2.51, Ru 2.58, Ru 2.67"], "heights_over_the_clean_slab's_highest_atom_but_H_ang": [2.0, 2.07, 2.12, 2.05], "largest_move_of_a_slab_atom_but_H_ang": 0.09, "bader_charge_e": -1.24, "atoms'_Hirshfeld_moments_muB": [0.0, 0.0, 0.0, 0.0], "moment_of_the_cell_muB": 0.0, "work_function_eV": 4.89, "binding_within_the_cluster_lifted_off_and_frozen_eV": 8.97, "binding_of_that_frozen_cluster_to_the_slab_eV": 14.46, "distance_to_its_periodic_image_ang": 5.6, "atoms_from_its_middle_ang": ["Pt 2.11 0.03 -0.06", "Pt 0.59 -2.29 0.01", "Pt -0.63 0.06 0.06", "Pt -2.07 2.21 -0.01"], "nearest_slab_atoms_ang": ["Ru -3.39 1.54 -2.04", "Ru 3.50 -0.79 -2.04", "Ru -0.67 -3.13 -2.04", "Ru 2.08 1.64 -2.05", "Ru -0.61 1.60 -2.06", "Ru 0.71 -0.78 -2.08", "Ru -2.01 -0.78 -2.05", "Ru -1.97 3.94 -2.03", "Ru 2.09 -3.13 -2.04"]}, "heaped": {"shape": "three-dimensional", "raised_atoms": 1, "distances_between_neighbours_ang": [2.56, 2.56, 2.56, 2.84, 2.84, 2.85], "each_atom's_nearest_in_the_slab_ang": ["Ru 2.54, Ru 2.54, Ru 2.61", "Ru 2.54, Ru 2.54, Ru 2.61", "Ru 4.00", "Ru 2.54, Ru 2.54, Ru 2.61"], "heights_over_the_clean_slab's_highest_atom_but_H_ang": [2.01, 2.01, 3.98, 2.01], "largest_move_of_a_slab_atom_but_H_ang": 0.09, "bader_charge_e": -0.99, "atoms'_Hirshfeld_moments_muB": [0.0, 0.0, 0.0, 0.0], "moment_of_the_cell_muB": 0.0, "work_function_eV": 4.89, "binding_within_the_cluster_lifted_off_and_frozen_eV": 10.41, "binding_of_that_frozen_cluster_to_the_slab_eV": 11.81, "distance_to_its_periodic_image_ang": 7.9, "atoms_from_its_middle_ang": ["Pt 1.42 0.82 -0.49", "Pt -1.42 0.82 -0.49", "Pt 0.00 0.00 1.48", "Pt 0.00 -1.64 -0.49"], "nearest_slab_atoms_ang": ["Ru -2.78 -0.02 -2.47", "Ru 2.78 -0.02 -2.47", "Ru 1.38 2.41 -2.47", "Ru -1.40 -2.39 -2.47", "Ru -1.37 2.41 -2.47", "Ru 1.40 -2.39 -2.47", "Ru 0.00 0.00 -2.52"]}}, "lone_adatom": {"binding_against_the_free_atom_eV": {"r²SCAN+rVV10": 5.58, "RPBE": 4.64, "PBEsol": 5.83}, "in_r²SCAN+rVV10": {"each_atom's_nearest_in_the_slab_ang": ["Ru 2.52, Ru 2.52, Ru 2.52"], "heights_over_the_clean_slab's_highest_atom_but_H_ang": [1.93], "largest_move_of_a_slab_atom_but_H_ang": 0.11, "bader_charge_e": -0.4, "atoms'_Hirshfeld_moments_muB": [0.0], "moment_of_the_cell_muB": 0.0, "work_function_eV": 4.93}}, "free_atom's_unpaired_electrons": {"r²SCAN+rVV10": 2.0, "RPBE": 2.0, "PBEsol": 2.0}, "bulk_metal_cohesive_energy_eV": {"r²SCAN+rVV10": 6.11, "RPBE": 4.83, "PBEsol": 6.41}, "clean_slab_in_r²SCAN+rVV10": {"work_function_eV": 5.15}, "other_runs": "Those of the lone adatom, the clean slab and the other references are in this pair's record of two atoms, and each smaller cluster's in its own.", "notes_on_the_results": {"doubts": ["With 4 Pt a learned potential gave a lower structure that came too near its periodic image, such as an endless chain, so a larger cell may hold a lower and longer shape.", "The program questioned the state or energy of the free atom in PBEsol (fractionally_occupied_shell)."]}, "run_times": ["search for a cluster's structures on the learned potential PET-MAD-S v1.6.0 (68 atoms): 230 s on 8 vCPUs (AMD EPYC).", "search for a cluster's structures on the learned potential PET-OMat-S v1.0.0 (68 atoms): 232 s on 8 vCPUs (AMD EPYC).", "r²SCAN+rVV10 points of a first look at a cluster (first steps chosen on PET-MAD-S v1.6.0, corrected to them), in the DFT code, 13 runs (68 atoms): 62 to 260 s each on 8 vCPUs (AMD EPYC, Intel Xeon).", "r²SCAN+rVV10 points of a first look at a cluster (first steps chosen on PET-OMat-S v1.0.0, corrected to them), in the DFT code, 2 runs (68 atoms): 88 to 101 s each on 8 vCPUs (AMD EPYC).", "r²SCAN+rVV10 points that relax a cluster, with the search for lower states (first steps chosen on PET-MAD-S v1.6.0, corrected to them), in the DFT code, 2 runs (68 atoms): 1,040 to 1,456 s each on 16 vCPUs (AMD EPYC, Intel Xeon).", "r²SCAN+rVV10 points that relax a cluster, with the search for lower states (first steps chosen on PET-OMat-S v1.0.0, corrected to them), in the DFT code (68 atoms): 1,445 s on 16 vCPUs (AMD EPYC).", "RPBE points that relax a cluster, with the search for lower states (first steps chosen on PET-MAD-S v1.6.0, corrected to them), in the DFT code, 2 runs (68 atoms): 295 to 367 s each on 16 vCPUs (Intel Xeon).", "PBEsol points that relax a cluster, with the search for lower states (first steps chosen on PET-MAD-S v1.6.0, corrected to them), in the DFT code, 2 runs (68 atoms): 291 to 747 s each on 16 vCPUs (Intel Xeon).", "r²SCAN+rVV10 single points of a cluster lifted off its slab, with the search for lower states, in the DFT code, 2 runs (4 atoms): 379 to 733 s each on 8 vCPUs (Intel Xeon)."]}